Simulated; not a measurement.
{"material": "P-3m1 Sm₂O₂Se(01-11) on Imma SiB₃(110)", "family": "junctions of semiconductors and insulators", "design": {"substrate": "SiB3", "film": "Sm2O2Se", "fit": 1}, "method": "One abrupt interface between two stoichiometric slabs in vacuum, at 0 K, with the film strained to the substrate. Indices are on the axes of each space group's standard setting. Each crystal was relaxed beforehand in r²SCAN+rVV10 in VASP. The learned potential PET-MAD ranked its faces and endings, and with D3 chose the arrangement, and but for magnetic metals and some other magnets set the film's thinning and inner displacements and each slab's far face, which DFT holds as they are. r²SCAN+rVV10 in our DFT code (PAW, 480 eV, dipole correction) relaxed up to 6 Å on each side of the interface, and the same atoms of each slab alone, for up to three pairs of endings. The values are those of the pair with the highest work of separation less the cost of its two cuts, which is the potential's less what the bare slabs gain in DFT. Band edges are those of the unstrained bulk crystals in HSE06, plus any spin–orbit shift from r²SCAN in VASP, lined up by the atoms' potentials in each slab's middle, and followed to the interface along any field there.", "check_against_measurements": {"summary": "The valence offsets were compared with published measurements on 103 pairs, whatever face was measured, and the conduction offsets on 40, many of them derived from measured gaps. They were 0.91 and 0.93 eV off (root mean square). Half of the valence offsets were within 0.38 eV, but 19 missed by over 1 eV, and the worst by 3.9 eV. Sorted afterwards, those with a face that is said to be made neutral by a partly filled plane, or with a warning of a field, did no better than predicting no change, and those with a gap of over 6 eV were about 1.2 eV off. The work and the dipole are unchecked. About a fifth of the library was added after this comparison: most of its magnets, ordered alloys and semimetals, every crystal of over 24 atoms, and those with Pr, Nd or a noble gas.", "properties": {"valence offset": {"bar": "missed, with a mean error in a change of 0.92 eV, against a bar of 0.35 and 1.76 for predicting no change", "least_change_taken_as_resolved": "0.95 eV"}, "conduction offset": {"bar": "missed, with a mean error in a change of 0.70 eV, against a bar of 0.35 and 1.42 for predicting no change", "least_change_taken_as_resolved": "0.95 eV"}}}, "known_limit": "Where our DFT code holds a lanthanide's 4f shell in the core, it uses pslibrary's PAW files with an added f projector. That projector was set by agreement with VASP, so a repeat in VASP isn't wholly independent. Our DFT code often warns that a k-mesh, which is shifted off Γ, lacks the crystal's symmetry. For 107 bulk crystals with that warning, the HSE06 gaps were within 0.1 eV of VASP's. Its effect on the slabs is untested.", "warnings": ["The 4f electrons of Sm are held in the core, as for a trivalent atom, by pslibrary's PAW files with an added f projector that was set by agreement with VASP.", "Only those faces of SiB₃ that have small cells were tried, so it may have one of lower energy.", "Nothing tests how far the two crystals would react in time, or whether this interface could be grown. Other faces, endings or oxygen contents can give very different values."], "caution": "Some of these results are doubtful; see the notes after them.", "substrate": {"formula": "SiB3", "space_group": "Imma", "lattice_lengths_A": [8.352, 12.542, 6.2], "face": "(110)", "cells_in_the_ending": 1, "outer_planes_before_relaxing": "B, SiB₂ at 0.4 Å, B₂ at 1.1 Å, Si₂B₂ at 1.6 Å", "on_the_relaxed_bare_face": "each element's outermost atom lies at a depth of 0.0 Å for B and 0.7 Å for Si", "hse06_gap_eV": 2.19, "r2scan_rvv10_gap_without_spin_orbit_coupling_eV": 1.53, "spin_orbit_coupling_included": false, "bare_ionisation_energy_eV": 5.45, "bare_electron_affinity_eV": 3.26}, "film": {"formula": "Sm2O2Se", "space_group": "P-3m1", "lattice_lengths_A": [3.927, 3.927, 6.93], "face": "(01-11)", "cells_in_the_ending": 1, "outer_planes_before_relaxing": "O, Sm₂Se at 0.9 Å, O at 1.8 Å", "on_the_relaxed_bare_face": "each element's outermost atom lies at a depth of 0.0 Å for O, 0.5 Å for Se and 0.5 Å for Sm", "note": "The lattice lengths are the unstrained crystal's, and the bare levels the strained film's.", "hse06_gap_eV": 2.97, "r2scan_rvv10_gap_without_spin_orbit_coupling_eV": 2.46, "spin_orbit_coupling_included": true, "bare_ionisation_energy_eV": 5.15, "bare_electron_affinity_eV": 2.18}, "fit": "3 cells of Sm₂O₂Se(01-11) on 2 of SiB₃(110), with [11-2-3] along [1-11], in 93.4 Å² and 314 atoms; the film is strained by +3.6% and −0.8% in the plane and −0.6% along its normal", "values": {"valence_offset_eV": -0.96, "conduction_offset_eV": -0.17, "work_of_separation_J_per_m2": 1.31, "shortest_distance_across_A": 1.45, "interface_dipole_eV": -1.26, "alignment": "staggered (type II), with the lower conduction edge in Sm₂O₂Se and the higher valence edge in SiB₃"}, "standard_errors": {}, "definitions": {"valence_offset_eV": "The film's valence edge less the substrate's.", "conduction_offset_eV": "The film's conduction edge less the substrate's.", "work_of_separation_J_per_m2": "The energy to part the interface into two relaxed slabs, with the film still strained.", "shortest_distance_across_A": "The shortest distance between an atom of the substrate and one of the film.", "interface_dipole_eV": "How far joining raises the film's levels against the substrate's, from where a common vacuum level puts them."}, "search": ["the learned potential PET-MAD, with D3's dispersion, relaxed 32 placings, and has a work of separation of 1.57 J/m² for this one", "SiB₃ ends, before relaxing and in one cell of its face, in B, SiB₂ at 0.4 Å, B₂ at 1.1 Å, Si₂B₂ at 1.6 Å", "Sm₂O₂Se ends, before relaxing and in one cell of its face, in O, Sm₂Se at 0.9 Å, O at 1.8 Å", "the potential has no spin, and was given Y in place of Sm"], "other_endings": [], "bonding": "shortest distance across 1.45 Å (O–B, the film's atom first); contacts within 1.17 times their covalent radii and 0.7 Å of both atoms' shortest: O–B 2.1 per nm² at 1.45–1.46 Å, Se–B 1.1 per nm² at 2.06 Å, Se–Si 1.1 per nm² at 2.58 Å, Sm–B 5.4 per nm² at 2.58–3.26 Å, Sm–Si 2.1 per nm² at 3.00–3.20 Å", "structure": {"cell_A": [[3.1, 7.534, 0.0], [-9.299, 7.534, 0.0], [0.0, 0.0, 56.0]], "symbols": "B B B Si B B Si B B Si B B Si B B B B B B Si B B Si B B Si B B Si B B B B B B Si B B Si B B Si B B Si B B B B B B Si B B Si B B Si B B Si B B B B B B Si B B Si B B Si B B Si B B B B B B Si B B Si B B Si B B Si B B B B B B Si B B Si B B Si B B Si B B B B B B Si B B Si B B Si B B Si B B B B B B Si B B Si B B Si B B Si B B B B B B Si B B Si B B Si B B Si B B B B B B Si B B Si B B Si B B Si B B B B B B Si B B Si B B Si B B Si B B B B B B Si B B Si B B Si B B Si B B B B B B Si B B Si B B Si B B Si B B B O Sm Se Sm O O Sm Se Sm O O Sm Se Sm O O Sm Se Sm O O Sm Se Sm O O Sm Se Sm O O Sm Se Sm O O Sm Se Sm O O Sm Se Sm O O Sm Se Sm O O Sm Se Sm O O Sm Se Sm O O Sm Se Sm O O Sm Se Sm O O Sm Se Sm O O Sm Se Sm O O Sm Se Sm O O Sm Se Sm O", "substrate_atoms": 224, "positions_from_the_learned_potential_A": [[-6.2, 9.46, 7.52], [-5.36, 8.09, 7.75], [-6.98, 8.06, 7.76], [0.01, 3.08, 8.09], [-4.73, 9.58, 8.35], [-7.66, 9.53, 8.38], [-6.58, 12.47, 8.97], [-6.18, 10.51, 8.89], [0.04, 7.03, 8.87], [0.41, 5.08, 9.06], [-4.71, 8.0, 9.34], [-7.59, 7.96, 9.37], [-6.15, 14.57, 9.81], [-5.2, 9.56, 10.09], [-7.15, 9.53, 10.11], [-6.15, 8.05, 10.4], [0.04, 4.18, 10.87], [-0.95, 2.71, 11.17], [0.98, 2.67, 11.2], [-6.19, 12.68, 11.38], [-1.38, 4.28, 11.89], [1.42, 4.22, 11.94], [0.41, 7.19, 12.24], [0.02, 5.19, 12.39], [-0.01, 1.8, 12.41], [2.72, 7.33, 12.52], [-4.52, 10.31, 12.88], [-7.91, 10.25, 12.92], [-6.22, 9.41, 13.47], [-0.96, 4.32, 13.6], [0.96, 4.29, 13.63], [-0.02, 2.83, 13.95], [-6.22, 14.01, 14.32], [-5.24, 12.55, 14.64], [-7.16, 12.52, 14.67], [-0.02, 7.42, 14.8], [-1.71, 6.59, 15.36], [1.68, 6.53, 15.39], [-0.39, 1.96, 15.75], [3.08, 7.5, 15.86], [-6.18, 11.65, 15.89], [-5.81, 9.66, 16.0], [-1.68, 5.09, 16.36], [1.71, 5.03, 16.39], [0.02, 4.2, 16.95], [-2.14, 6.64, 17.08], [2.14, 6.6, 17.1], [-6.18, 12.68, 17.43], [-6.18, 8.79, 17.79], [-0.96, 7.33, 18.12], [0.96, 7.3, 18.14], [0.02, 2.2, 18.27], [-7.59, 8.9, 18.83], [-4.78, 8.85, 18.87], [-5.81, 11.81, 19.22], [-6.18, 9.81, 19.34], [-0.02, 6.43, 19.36], [-0.39, 4.44, 19.48], [-1.42, 7.4, 19.83], [1.39, 7.35, 19.87], [-6.22, 14.04, 20.42], [-7.16, 8.95, 20.56], [-5.24, 8.92, 20.58], [-0.02, 7.46, 20.9], [-0.02, 3.57, 21.27], [-8.34, 9.64, 21.6], [-4.06, 9.61, 21.62], [-6.22, 12.05, 21.75], [1.39, 3.68, 22.31], [-1.42, 3.63, 22.34], [-0.39, 6.59, 22.7], [-0.02, 4.6, 22.81], [0.02, 1.21, 22.84], [-2.71, 6.76, 22.95], [-7.88, 9.72, 23.31], [-4.49, 9.66, 23.34], [-6.18, 8.82, 23.9], [0.96, 3.73, 24.03], [-0.96, 3.7, 24.05], [0.02, 2.24, 24.38], [-6.18, 13.42, 24.75], [-7.16, 11.96, 25.07], [-5.24, 11.93, 25.09], [0.02, 6.83, 25.23], [1.71, 6.0, 25.78], [-1.68, 5.93, 25.8], [0.38, 1.39, 26.19], [-6.2, 14.46, 26.3], [-6.22, 11.07, 26.32], [-6.6, 9.08, 26.47], [1.68, 4.5, 26.78], [-1.71, 4.42, 26.81], [-0.01, 3.54, 27.36], [2.14, 6.04, 27.56], [-2.12, 6.0, 27.49], [-6.21, 12.06, 27.86], [-6.23, 8.25, 28.3], [0.96, 6.71, 28.69], [-0.95, 6.68, 28.52], [-0.07, 1.68, 29.04], [-4.81, 8.26, 29.33], [-7.63, 8.3, 29.38], [-6.52, 11.25, 29.72], [-6.2, 9.23, 29.9], [-0.09, 5.78, 29.84], [0.42, 3.8, 29.79], [1.29, 6.74, 30.5], [-1.58, 6.72, 30.13], [-6.18, 13.34, 30.85], [-5.26, 8.18, 31.07], [-7.09, 8.21, 31.07], [-0.37, 6.76, 31.34], [0.0, 9.46, 7.52], [0.84, 8.09, 7.75], [-0.78, 8.06, 7.76], [-3.09, 10.61, 8.09], [-1.63, 2.04, 8.35], [-1.46, 9.53, 8.38], [-3.48, 4.94, 8.97], [-3.08, 2.97, 8.89], [-6.16, 7.03, 8.87], [-5.79, 5.08, 9.06], [1.49, 8.0, 9.34], [-1.39, 7.96, 9.37], [-3.05, 7.03, 9.81], [-2.1, 2.02, 10.09], [-0.95, 9.53, 10.11], [0.05, 8.05, 10.4], [-3.06, 11.72, 10.87], [-4.05, 10.24, 11.17], [-2.12, 10.2, 11.2], [-3.09, 5.14, 11.38], [-4.48, 11.81, 11.89], [-4.78, 4.22, 11.94], [-5.79, 7.19, 12.24], [-6.18, 5.19, 12.39], [-3.11, 9.33, 12.41], [-3.48, 7.33, 12.52], [-1.42, 2.77, 12.88], [-1.71, 10.25, 12.92], [-0.02, 9.41, 13.47], [-4.06, 11.86, 13.6], [-5.24, 4.29, 13.63], [-3.12, 10.37, 13.95], [-3.12, 6.47, 14.32], [-2.14, 5.02, 14.64], [-4.06, 4.98, 14.67], [-6.22, 7.42, 14.8], [-7.91, 6.59, 15.36], [-4.52, 6.53, 15.39], [-3.49, 9.49, 15.75], [-3.12, 7.5, 15.86], [-3.08, 4.12, 15.89], [0.39, 9.66, 16.0], [-4.78, 12.62, 16.36], [-4.49, 5.03, 16.39], [-3.08, 11.73, 16.95], [-5.24, 14.17, 17.08], [-4.06, 6.6, 17.1], [-3.08, 5.15, 17.43], [0.02, 8.79, 17.79], [-7.16, 7.33, 18.12], [-5.24, 7.3, 18.14], [-3.08, 9.74, 18.27], [-1.39, 8.9, 18.83], [1.42, 8.85, 18.87], [-2.71, 4.27, 19.22], [0.02, 9.81, 19.34], [-6.22, 6.43, 19.36], [-3.49, 11.98, 19.48], [-7.62, 7.4, 19.83], [-4.81, 7.35, 19.87], [-3.12, 6.51, 20.42], [-0.96, 8.95, 20.56], [0.96, 8.92, 20.58], [-6.22, 7.46, 20.9], [-3.12, 11.1, 21.27], [-2.14, 9.64, 21.6], [-0.96, 2.08, 21.62], [-3.12, 4.52, 21.75], [-1.71, 11.22, 22.31], [-4.52, 11.16, 22.34], [-6.59, 6.59, 22.7], [-3.12, 12.13, 22.81], [-3.08, 8.75, 22.84], [-5.81, 14.29, 22.95], [-1.68, 9.72, 23.31], [-1.39, 2.13, 23.34], [0.02, 8.82, 23.9], [-2.14, 11.27, 24.03], [-4.06, 11.23, 24.05], [-3.08, 9.78, 24.38], [-3.08, 5.88, 24.75], [-4.06, 4.43, 25.07], [-2.14, 4.39, 25.09], [-6.18, 6.83, 25.23], [-4.49, 6.0, 25.78], [-4.79, 13.48, 25.82], [-2.7, 8.92, 26.17], [-3.08, 6.91, 26.28], [-3.12, 3.53, 26.3], [-0.36, 9.06, 26.45], [-4.52, 4.5, 26.76], [-4.81, 11.99, 26.8], [-3.11, 11.11, 27.28], [-4.07, 6.05, 27.49], [-5.25, 13.56, 27.52], [-3.13, 4.54, 27.83], [0.01, 8.19, 28.27], [-5.28, 6.74, 28.52], [-7.2, 6.75, 28.54], [-3.17, 9.2, 28.8], [1.34, 8.27, 29.49], [-1.49, 8.23, 29.19], [-3.55, 3.61, 29.62], [-0.12, 9.18, 29.79], [-6.27, 5.78, 29.73], [-2.76, 11.31, 29.73], [-4.82, 6.68, 30.23], [-7.67, 6.76, 30.22], [-3.18, 5.65, 30.57], [0.58, 8.28, 31.14], [-1.13, 8.25, 30.84], [-6.26, 6.73, 31.16], [-6.74, 8.66, 48.48], [-5.77, 6.66, 47.99], [-2.57, 10.89, 48.09], [-5.47, 10.25, 47.63], [-4.51, 8.27, 46.96], [-6.09, 6.17, 45.84], [-5.15, 14.17, 45.19], [-4.97, 10.99, 44.96], [-4.83, 7.8, 44.82], [-6.99, 8.3, 44.16], [-5.37, 13.75, 42.97], [-4.4, 11.62, 42.22], [-4.29, 8.52, 42.09], [-7.28, 7.94, 41.95], [-6.31, 5.81, 41.21], [-4.72, 11.27, 39.94], [-3.75, 9.15, 39.19], [-6.74, 8.56, 39.05], [-6.63, 5.46, 38.92], [-2.56, 10.87, 38.17], [-4.03, 8.77, 36.97], [-6.2, 9.28, 36.32], [-6.08, 6.05, 36.17], [-2.79, 10.47, 35.99], [-4.94, 10.92, 35.33], [-6.37, 8.76, 34.18], [-5.55, 6.79, 33.52], [-2.31, 11.14, 33.14], [-5.23, 10.53, 33.11], [-4.44, 8.53, 32.25], [-0.54, 3.64, 48.48], [0.43, 1.64, 47.99], [-5.67, 13.41, 48.09], [0.73, 5.23, 47.63], [-7.61, 10.78, 46.96], [0.11, 1.15, 45.84], [1.05, 9.14, 45.19], [1.23, 5.96, 44.96], [-7.93, 10.32, 44.82], [-0.79, 3.27, 44.16], [0.83, 8.72, 42.97], [1.8, 6.6, 42.22], [-7.39, 11.04, 42.09], [-1.08, 2.91, 41.95], [-0.11, 0.79, 41.21], [1.48, 6.25, 39.94], [-6.85, 11.66, 39.19], [-0.54, 3.54, 39.05], [-0.43, 0.44, 38.92], [-5.66, 13.39, 38.17], [-7.16, 11.29, 36.98], [-0.04, 4.25, 36.3], [0.14, 1.08, 36.07], [-5.91, 12.92, 36.03], [1.27, 5.94, 35.39], [-0.41, 4.0, 34.14], [-8.42, 9.26, 33.29], [-5.43, 13.56, 33.18], [1.07, 5.38, 33.25], [-7.3, 11.01, 32.94], [-3.64, 6.15, 48.48], [-2.67, 4.15, 47.99], [0.53, 8.38, 48.09], [-2.37, 7.74, 47.63], [-1.41, 5.76, 46.96], [-2.99, 3.66, 45.84], [-2.05, 11.66, 45.19], [-1.87, 8.47, 44.96], [-1.73, 5.29, 44.82], [-3.89, 5.79, 44.16], [-2.27, 11.23, 42.97], [-1.3, 9.11, 42.22], [-1.19, 6.01, 42.09], [-4.18, 5.42, 41.95], [-3.21, 3.3, 41.21], [-1.62, 8.76, 39.94], [-0.65, 6.64, 39.19], [-3.64, 6.05, 39.05], [-3.53, 2.95, 38.92], [0.54, 8.36, 38.17], [-0.96, 6.29, 36.97], [-3.08, 6.79, 36.3], [-2.98, 3.6, 36.09], [0.31, 7.95, 36.0], [-1.8, 8.44, 35.3], [-3.38, 6.41, 34.07], [-2.42, 4.44, 33.38], [1.08, 9.03, 32.96], [-2.26, 8.15, 33.09], [-0.84, 6.29, 32.66]], "relaxed_positions_A": [[-6.2, 9.46, 7.52], [-5.36, 8.09, 7.75], [-6.98, 8.06, 7.76], [0.01, 3.08, 8.09], [-4.73, 9.58, 8.35], [-7.66, 9.53, 8.38], [-6.58, 12.47, 8.97], [-6.18, 10.51, 8.89], [0.04, 7.03, 8.87], [0.41, 5.08, 9.06], [-4.71, 8.0, 9.34], [-7.59, 7.96, 9.37], [-6.15, 14.57, 9.81], [-5.2, 9.56, 10.09], [-7.15, 9.53, 10.11], [-6.15, 8.05, 10.4], [0.04, 4.18, 10.87], [-0.95, 2.71, 11.17], [0.98, 2.67, 11.2], [-6.19, 12.68, 11.38], [-1.38, 4.28, 11.89], [1.42, 4.22, 11.94], [0.41, 7.19, 12.24], [0.02, 5.19, 12.39], [-0.01, 1.8, 12.41], [2.72, 7.33, 12.52], [-4.52, 10.31, 12.88], [-7.91, 10.25, 12.92], [-6.22, 9.41, 13.47], [-0.96, 4.32, 13.6], [0.96, 4.29, 13.63], [-0.02, 2.83, 13.95], [-6.22, 14.01, 14.32], [-5.24, 12.55, 14.64], [-7.16, 12.52, 14.67], [-0.02, 7.42, 14.8], [-1.71, 6.59, 15.36], [1.68, 6.53, 15.39], [-0.39, 1.96, 15.75], [3.08, 7.5, 15.86], [-6.18, 11.65, 15.89], [-5.81, 9.66, 16.0], [-1.68, 5.09, 16.36], [1.71, 5.03, 16.39], [0.02, 4.2, 16.95], [-2.14, 6.64, 17.08], [2.14, 6.6, 17.1], [-6.18, 12.68, 17.43], [-6.18, 8.79, 17.79], [-0.96, 7.33, 18.12], [0.96, 7.3, 18.14], [0.02, 2.2, 18.27], [-7.59, 8.9, 18.83], [-4.78, 8.85, 18.87], [-5.81, 11.81, 19.22], [-6.18, 9.81, 19.34], [-0.02, 6.43, 19.36], [-0.39, 4.44, 19.48], [-1.42, 7.4, 19.83], [1.39, 7.35, 19.87], [-6.22, 14.04, 20.42], [-7.16, 8.95, 20.56], [-5.24, 8.92, 20.58], [-0.02, 7.46, 20.9], [-0.02, 3.57, 21.27], [-8.34, 9.64, 21.6], [-4.06, 9.61, 21.62], [-6.22, 12.05, 21.75], [1.39, 3.68, 22.31], [-1.42, 3.63, 22.34], [-0.39, 6.59, 22.7], [-0.02, 4.6, 22.81], [0.02, 1.21, 22.84], [-2.71, 6.76, 22.95], [-7.88, 9.72, 23.31], [-4.49, 9.66, 23.34], [-6.18, 8.82, 23.9], [0.96, 3.73, 24.03], [-0.96, 3.7, 24.05], [0.02, 2.24, 24.38], [-6.18, 13.42, 24.75], [-7.16, 11.96, 25.07], [-5.24, 11.93, 25.09], [0.02, 6.83, 25.23], [1.71, 6.0, 25.78], [-1.68, 5.94, 25.81], [0.35, 1.39, 26.21], [-6.2, 14.47, 26.3], [-6.22, 11.07, 26.32], [-6.62, 9.09, 26.49], [1.68, 4.5, 26.79], [-1.7, 4.43, 26.82], [-0.01, 3.57, 27.4], [2.15, 6.04, 27.55], [-2.14, 6.0, 27.5], [-6.21, 12.07, 27.86], [-6.19, 8.24, 28.31], [0.97, 6.71, 28.69], [-0.98, 6.69, 28.55], [-0.04, 1.7, 29.02], [-4.76, 8.26, 29.33], [-7.61, 8.31, 29.38], [-6.53, 11.24, 29.71], [-6.14, 9.24, 29.9], [-0.08, 5.78, 29.84], [0.39, 3.79, 29.92], [1.33, 6.73, 30.49], [-1.57, 6.75, 30.2], [-6.14, 13.31, 30.82], [-5.19, 8.2, 31.06], [-7.01, 8.22, 31.06], [-0.28, 6.74, 31.36], [0.0, 9.46, 7.52], [0.84, 8.09, 7.75], [-0.78, 8.06, 7.76], [-3.09, 10.61, 8.09], [-1.63, 2.04, 8.35], [-1.46, 9.53, 8.38], [-3.48, 4.94, 8.97], [-3.08, 2.97, 8.89], [-6.16, 7.03, 8.87], [-5.79, 5.08, 9.06], [1.49, 8.0, 9.34], [-1.39, 7.96, 9.37], [-3.05, 7.03, 9.81], [-2.1, 2.02, 10.09], [-0.95, 9.53, 10.11], [0.05, 8.05, 10.4], [-3.06, 11.72, 10.87], [-4.05, 10.24, 11.17], [-2.12, 10.2, 11.2], [-3.09, 5.14, 11.38], [-4.48, 11.81, 11.89], [-4.78, 4.22, 11.94], [-5.79, 7.19, 12.24], [-6.18, 5.19, 12.39], [-3.11, 9.33, 12.41], [-3.48, 7.33, 12.52], [-1.42, 2.77, 12.88], [-1.71, 10.25, 12.92], [-0.02, 9.41, 13.47], [-4.06, 11.86, 13.6], [-5.24, 4.29, 13.63], [-3.12, 10.37, 13.95], [-3.12, 6.47, 14.32], [-2.14, 5.02, 14.64], [-4.06, 4.98, 14.67], [-6.22, 7.42, 14.8], [-7.91, 6.59, 15.36], [-4.52, 6.53, 15.39], [-3.49, 9.49, 15.75], [-3.12, 7.5, 15.86], [-3.08, 4.12, 15.89], [0.39, 9.66, 16.0], [-4.78, 12.62, 16.36], [-4.49, 5.03, 16.39], [-3.08, 11.73, 16.95], [-5.24, 14.17, 17.08], [-4.06, 6.6, 17.1], [-3.08, 5.15, 17.43], [0.02, 8.79, 17.79], [-7.16, 7.33, 18.12], [-5.24, 7.3, 18.14], [-3.08, 9.74, 18.27], [-1.39, 8.9, 18.83], [1.42, 8.85, 18.87], [-2.71, 4.27, 19.22], [0.02, 9.81, 19.34], [-6.22, 6.43, 19.36], [-3.49, 11.98, 19.48], [-7.62, 7.4, 19.83], [-4.81, 7.35, 19.87], [-3.12, 6.51, 20.42], [-0.96, 8.95, 20.56], [0.96, 8.92, 20.58], [-6.22, 7.46, 20.9], [-3.12, 11.1, 21.27], [-2.14, 9.64, 21.6], [-0.96, 2.08, 21.62], [-3.12, 4.52, 21.75], [-1.71, 11.22, 22.31], [-4.52, 11.16, 22.34], [-6.59, 6.59, 22.7], [-3.12, 12.13, 22.81], [-3.08, 8.75, 22.84], [-5.81, 14.29, 22.95], [-1.68, 9.72, 23.31], [-1.39, 2.13, 23.34], [0.02, 8.82, 23.9], [-2.14, 11.27, 24.03], [-4.06, 11.23, 24.05], [-3.08, 9.78, 24.38], [-3.08, 5.88, 24.75], [-4.06, 4.43, 25.07], [-2.14, 4.39, 25.09], [-6.18, 6.83, 25.23], [-4.49, 6.0, 25.78], [-4.79, 13.49, 25.82], [-2.71, 8.92, 26.18], [-3.08, 6.92, 26.29], [-3.11, 3.53, 26.3], [-0.36, 9.06, 26.46], [-4.52, 4.49, 26.76], [-4.81, 11.99, 26.82], [-3.11, 11.13, 27.32], [-4.06, 6.04, 27.5], [-5.25, 13.57, 27.52], [-3.13, 4.52, 27.84], [0.04, 8.19, 28.28], [-5.27, 6.74, 28.53], [-7.19, 6.75, 28.54], [-3.13, 9.23, 28.8], [1.39, 8.27, 29.48], [-1.45, 8.26, 29.21], [-3.49, 3.7, 29.66], [-0.05, 9.23, 29.81], [-6.26, 5.75, 29.71], [-2.74, 11.29, 29.82], [-4.76, 6.65, 30.23], [-7.65, 6.77, 30.22], [-3.15, 5.68, 30.86], [0.67, 8.26, 31.15], [-1.0, 8.24, 30.82], [-6.23, 6.8, 31.07], [-6.55, 8.68, 48.79], [-5.58, 6.68, 48.3], [-2.38, 10.91, 48.4], [-5.27, 10.27, 47.94], [-4.31, 8.29, 47.26], [-5.89, 6.19, 46.15], [-4.95, 14.19, 45.5], [-4.78, 11.0, 45.27], [-4.63, 7.82, 45.13], [-6.79, 8.32, 44.47], [-5.17, 13.77, 43.28], [-4.2, 11.64, 42.53], [-4.1, 8.54, 42.4], [-7.08, 7.96, 42.26], [-6.11, 5.83, 41.51], [-4.53, 11.29, 40.25], [-3.55, 9.17, 39.5], [-6.55, 8.58, 39.36], [-6.43, 5.48, 39.22], [-2.37, 10.89, 38.48], [-3.84, 8.79, 37.22], [-6.03, 9.23, 36.49], [-5.89, 6.07, 36.34], [-2.59, 10.49, 36.17], [-4.77, 10.91, 35.47], [-6.17, 8.7, 34.27], [-5.36, 6.65, 33.53], [-2.11, 11.12, 33.26], [-5.05, 10.5, 33.18], [-4.33, 8.49, 32.21], [-0.35, 3.66, 48.79], [0.62, 1.66, 48.3], [-5.48, 13.43, 48.4], [0.93, 5.25, 47.94], [-7.41, 10.8, 47.26], [0.31, 1.17, 46.15], [1.25, 9.16, 45.5], [1.42, 5.98, 45.27], [-7.73, 10.34, 45.13], [-0.59, 3.29, 44.47], [1.03, 8.74, 43.28], [2.0, 6.62, 42.53], [-7.2, 11.06, 42.4], [-0.88, 2.93, 42.26], [0.09, 0.81, 41.51], [1.67, 6.27, 40.25], [-6.65, 11.68, 39.5], [-0.35, 3.56, 39.36], [-0.23, 0.46, 39.22], [-5.47, 13.41, 38.48], [-6.95, 11.29, 37.23], [0.13, 4.21, 36.5], [0.32, 1.07, 36.27], [-5.7, 12.95, 36.22], [1.44, 5.94, 35.56], [-0.21, 3.92, 34.28], [-8.33, 9.24, 33.4], [-5.24, 13.56, 33.22], [1.26, 5.41, 33.37], [-7.15, 10.99, 32.99], [-3.45, 6.17, 48.79], [-2.48, 4.17, 48.3], [0.72, 8.4, 48.4], [-2.17, 7.76, 47.94], [-1.21, 5.78, 47.26], [-2.79, 3.68, 46.15], [-1.85, 11.68, 45.5], [-1.68, 8.49, 45.27], [-1.53, 5.31, 45.13], [-3.69, 5.81, 44.47], [-2.07, 11.25, 43.28], [-1.1, 9.13, 42.53], [-1.0, 6.03, 42.4], [-3.98, 5.44, 42.26], [-3.01, 3.32, 41.51], [-1.43, 8.78, 40.25], [-0.45, 6.66, 39.5], [-3.45, 6.07, 39.36], [-3.33, 2.97, 39.22], [0.73, 8.38, 38.48], [-0.76, 6.3, 37.22], [-2.93, 6.75, 36.52], [-2.78, 3.58, 36.31], [0.48, 7.99, 36.2], [-1.65, 8.43, 35.44], [-3.2, 6.37, 34.3], [-2.29, 4.39, 33.42], [1.16, 8.91, 33.04], [-2.12, 8.07, 33.13], [-0.69, 6.25, 32.66]], "largest_force_eV_per_A": 0.079}, "notes_on_the_results": {"warnings": ["Alone, the slab of SiB₃ has states deep in its gap, as a face that isn't fully reconstructed does. Its bare levels, the dipole and the work may therefore be far from a real surface's, and so may the line-up where the crystals hardly bond."]}, "run_times": ["structure search with the learned potential PET-MAD and D3 (314 atoms): 1,214 s on 16 vCPUs (AMD EPYC).", "r²SCAN+rVV10 potentials and edges of a bulk crystal in our DFT code, 2 runs (5 to 32 atoms): 9 to 14 s each on 16 vCPUs (AMD EPYC, Intel Xeon).", "HSE06 band edges of a bulk crystal in our DFT code (32 atoms): 16 s on 16 vCPUs (Intel Xeon).", "HSE06 band edges of a bulk crystal in our DFT code (5 atoms): 87 s on 16 vCPUs (Intel Xeon).", "r²SCAN+rVV10 relaxation of a slab in our DFT code, 3 runs (90 to 314 atoms): 220 to 1,495 s each on 16 vCPUs (AMD EPYC).", "r²SCAN+rVV10 single point of a slab in our DFT code, 3 runs (90 to 314 atoms): 84 to 364 s each on 16 vCPUs (AMD EPYC, Intel Xeon)."]}